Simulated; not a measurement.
{"formula": "Hf2AlSn3", "space_group": "Amm2", "property": "orbital make-up of the electronic states", "method": {"name": "r²SCAN, with Löwdin's projections of the states", "program": "our DFT code", "known_error": "In our tests on 61 crystals, our DFT code and VASP agreed within 0.05 eV on a centre and 1 point on a share nine times in ten, but another choice of orbitals often changes a share by 10 to 60% of itself, and typically moves a centre by 0.1 eV, or by 0.3 for an early metal's d and 0.7 for a metal's p."}, "notes": ["Our DFT code projects the states on free atoms' orbitals, made orthogonal by Löwdin's method, and our own script averages over energy, so counts and shares are approximate.", "A shell's centre is the mean energy of the middle 80% of its filled states, over all its element's atoms, and its marks are the means around their 10% and 90% points. Its count includes its share of the bonds, so a formally empty shell has one too.", "Energies are from the Fermi level, and states are counted down to −17 eV. A shell may have gaps between its marks, so its centre is a mean and needn't be a level. Weight in a distant band can pull a mark far out, and the centre too.", "Densities of states are of both spins, and are converged to about 5%, except beside narrow peaks and in dips. Those at the Fermi level are averaged over about 0.1 eV, so beside a steep edge they take in its tail.", "The rest of the states lies in shells that aren't named, such as most elements' outer s, or in no orbital, as between the atoms. Most metals' empty p shells aren't projected on, so their neighbours' counts and shares take in part of that weight.", "These states are calculated without spin–orbit coupling, which would split Hf 5d and Sn 5p."], "structure": {"cell": {"a": 4.109, "b": 4.034, "c": 15.442}, "sites": [["Hf", "2a", 0, 0, 0], ["Hf", "2b", 0.5, 0, 0.2046], ["Al", "2a", 0, 0, 0.3504], ["Sn", "2a", 0, 0, 0.6722], ["Sn", "2b", 0.5, 0, 0.5323], ["Sn", "2b", 0.5, 0, 0.8537]], "relaxed_in": "r²SCAN", "starting_structure": "a guess, made by putting other elements into a structure that a learned potential had relaxed, and scaling its cell"}, "values": {"filled_shells": {"Hf 5d": {"electrons_per_atom": 3.3, "centre_eV": -2.27, "lower_mark_eV": -6.5, "upper_mark_eV": -0.5}, "Al 3p": {"electrons_per_atom": 2.1, "centre_eV": -3.66, "lower_mark_eV": -9.1, "upper_mark_eV": -0.8}, "Sn 5s": {"electrons_per_atom": 1.3, "centre_eV": -7.78, "lower_mark_eV": -10.4, "upper_mark_eV": -3.2}, "Sn 5p": {"electrons_per_atom": 2.7, "centre_eV": -3.45, "lower_mark_eV": -7.6, "upper_mark_eV": -1.2}}, "states_at_the_fermi_level_per_eV_per_atom": 0.27, "mean_states_per_eV_per_atom_in_ranges_from_the_fermi_level": {"−1.5 to 0 eV": 0.49, "−0.3 to 0 eV": 0.34, "0 to 0.3 eV": 0.2, "0 to 1.5 eV": 0.38}, "shares_at_the_fermi_level_percent": {"Hf 5d": 64, "Sn 5p": 19, "Al 3p": 9, "Sn 5s": 3, "the rest": 6}, "states_at_the_fermi_level_per_eV_per_atom_of_its_element": {"Hf 5d": 0.52, "Al 3p": 0.14, "Sn 5s": 0.015, "Sn 5p": 0.11}}, "ground_state": {"method": "r²SCAN", "program": "our DFT code", "energy_above_hull_meV_per_atom": 45, "magnetic_order": "none"}, "notes_on_the_results": {"notes": ["Within 1.5 eV of the Fermi level the density of states, per eV and atom and averaged over about 0.1 eV, is highest (0.80) at the upper end of that range. Within 1.5 eV of the Fermi level it is lowest (0.19) at +0.20 eV."]}, "run_times": {"this_property": ["Our DFT code, r²SCAN single point with density of states (6 atoms, 9×9×9 k-mesh, 4,624-point k-mesh for the density of states): 54 s on 16 vCPUs (AMD EPYC)."]}}